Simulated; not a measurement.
{"material": "I4₁/amd YSi₂(001) on Cm InGa₃N₄(010) [wurtzite (11-20)]", "family": "metals on semiconductors and insulators", "design": {"substrate": "InGa3N4", "film": "YSi2", "fit": 1}, "method": "One abrupt interface between two stoichiometric slabs in vacuum, at 0 K, with the film strained to the substrate. Indices are on the axes of each space group's standard setting. Each crystal was relaxed beforehand in r²SCAN+rVV10 in VASP. The learned potential PET-MAD ranked its faces and endings, and with D3 chose the arrangement, and but for magnetic metals and some other magnets set the film's thinning and inner displacements and each slab's far face, which DFT holds as they are. r²SCAN+rVV10 in our DFT code (PAW, 480 eV, dipole correction) relaxed up to 6 Å on each side of the interface, and the same atoms of each slab alone, for up to three pairs of endings. The values are those of the pair with the highest work of separation less the cost of its two cuts, which is the potential's less what the bare slabs gain in DFT. Band edges are those of the unstrained bulk crystals in HSE06, plus any spin–orbit shift from r²SCAN in VASP, lined up by the atoms' potentials in each slab's middle, and followed to the interface along any field there.", "check_against_measurements": {"summary": "The barriers were compared with published measurements on 249 pairs, whatever face was measured and with a pair's two barriers related by its measured gap, and were 0.45 eV off for electrons and 0.53 for holes (root mean square), with the largest misses on wide gaps. Their differences between two substrates under one metal beat predicting none, though for electrons only narrowly without the gaps of over 5 eV, but those between two metals on one substrate didn't: they were 0.44 eV off against 0.38, though 70% of those measured at 0.2 eV or more had the right sign. The works were compared with those of 62 pairs, mostly from liquid drops on ceramics or glass and then raised by 28% (the median by which the solid metals' calculated surface energies exceed their liquids' measured surface tensions), and were 0.76 J/m² too high on average, most of all on nitrides, SiC and diamond, and their differences were worse than predicting none (1.04 against 0.54 J/m²). The dipole is unchecked. Where two metals' barriers were calculated to differ by 0.65 eV or more, the measured difference was typically a third of that, so a ranking of metals is the calculation's, and may not hold in real contacts. The 25 electron barriers that were calculated at 0.6 eV or less, with 1.5 eV or more for holes, were 0.5 eV too low on average. About a fifth of the library was added after this comparison: most of its magnets, ordered alloys and semimetals, every crystal of over 24 atoms, and those with Pr, Nd or a noble gas. Eleven electron barriers with those metals, seven of them Cr's, were then 0.77 eV off, or 0.43 without Cr on BN, which was 2.2 eV too low. Three more were stopped unfinished.", "properties": {"electron barrier": {"bar": "missed, with an error in a change of substrate of 0.63 eV, against a bar of 0.40 and 1.31 for predicting no change", "least_change_taken_as_resolved": "0.65 eV"}, "hole barrier": {"bar": "missed, with an error in a change of substrate of 0.80 eV, against a bar of 0.40 and 1.71 for predicting no change", "least_change_taken_as_resolved": "0.8 eV"}}, "failed": {"a barrier's change between two metals on one substrate": "an error of 0.44 eV, against a bar of 0.40 and 0.38 for predicting no change", "work of separation": "an error in a change of 1.04 J/m², against a bar of 0.45 and 0.54 for predicting no change"}}, "known_limit": "Against measurements of liquid metals on crystals with a gap, this method's works of separation did worse than predicting no change. They are those of ideal, clean faces, and can be many times the measured ones, above all on diamond, SiC and nitrides. Our DFT code often warns that a k-mesh, which is shifted off Γ, lacks the crystal's symmetry. For 107 bulk crystals with that warning, the HSE06 gaps were within 0.1 eV of VASP's. Its effect on the slabs is untested.", "warnings": ["InGa₃N₄ is a small ordered cell, which stands for a crystal whose mixed atoms are usually disordered. Its gap and band edges may differ from a random one's by a few tenths of an eV.", "Nothing tests how far the two crystals would react in time, or whether this interface could be grown. Other faces, endings or oxygen contents can give very different values."], "caution": "Some of these results are doubtful; see the notes after them.", "substrate": {"formula": "InGa3N4", "space_group": "Cm", "lattice_lengths_A": [12.058, 3.263, 5.677], "face": "(010)", "cells_in_the_ending": 1, "outer_planes_before_relaxing": "InGa₃N₄, InGa₃N₄ at 1.6 Å", "on_the_relaxed_bare_face": "each element's outermost atom lies at a depth of 0.0 Å for N, 0.1 Å for In and 0.4 Å for Ga", "hse06_gap_eV": 2.19, "r2scan_rvv10_gap_without_spin_orbit_coupling_eV": 1.36, "spin_orbit_coupling_included": true, "bare_ionisation_energy_eV": 6.17, "bare_electron_affinity_eV": 3.99}, "film": {"formula": "YSi2", "space_group": "I4_1/amd", "lattice_lengths_A": [3.953, 3.953, 14.593], "face": "(001)", "cells_in_the_ending": 1, "outer_planes_before_relaxing": "Si, Y at 1.2 Å, Si at 2.4 Å", "on_the_relaxed_bare_face": "each element's outermost atom lies at a depth of 0.0 Å for Si and 1.2 Å for Y", "note": "The lattice lengths are the unstrained crystal's, and the bare levels the strained film's.", "bare_work_function_eV": 4.53}, "fit": "4 cells of YSi₂(001) on 1 of InGa₃N₄(010), with [1-10] along [001], in 60.5 Å² and 160 atoms; the film is strained by +1.6% and −4.6% in the plane and +2.2% along its normal", "values": {"electron_barrier_eV": 0.16, "hole_barrier_eV": 2.02, "work_of_separation_J_per_m2": 2.04, "shortest_distance_across_A": 1.75, "interface_dipole_eV": 0.38}, "standard_errors": {"electron_barrier_eV": 0.2, "hole_barrier_eV": 0.2, "interface_dipole_eV": 0.2}, "definitions": {"electron_barrier_eV": "The substrate's conduction edge less the Fermi level.", "hole_barrier_eV": "The Fermi level less the substrate's valence edge.", "work_of_separation_J_per_m2": "The energy to part the interface into two relaxed slabs, with the film still strained.", "shortest_distance_across_A": "The shortest distance between an atom of the substrate and one of the film.", "interface_dipole_eV": "How far joining raises the film's levels against the substrate's, from where a common vacuum level puts them.", "standard_errors": "Rough allowances for tied endings, a field in a slab, charge in r²SCAN's bands or a semimetal's gap on the k-mesh. They aren't statistical, and leave out the method's own error."}, "search": ["the learned potential PET-MAD, with D3's dispersion, relaxed 32 placings, and has a work of separation of 2.03 J/m² for this one", "InGa₃N₄ ends, before relaxing and in one cell of its face, in InGa₃N₄, InGa₃N₄ at 1.6 Å", "YSi₂ ends, before relaxing and in one cell of its face, in Si, Y at 1.2 Å, Si at 2.4 Å", "InGa₃N₄'s indices are on its ordered cell's axes, and its (010) is the (11-20) face of its parent wurtzite"], "other_endings": [], "bonding": "shortest distance across 1.75 Å (Si–N, the film's atom first); contacts within 1.17 times their covalent radii and 0.7 Å of both atoms' shortest: Si–N 6.6 per nm² at 1.75–1.83 Å, Y–In 1.7 per nm² at 2.98 Å, Y–Ga 5.0 per nm² at 3.05–3.09 Å", "structure": {"cell_A": [[5.677, 0.0, 0.0], [0.051, 10.665, 0.0], [0.0, 0.0, 50.4]], "symbols": "In Ga Ga Ga N N N N In Ga Ga Ga N N N N In Ga Ga Ga N N N N In Ga Ga Ga N N N N In Ga Ga Ga N N N N In Ga Ga Ga N N N N In Ga Ga Ga N N N N In Ga Ga Ga N N N N In Ga Ga Ga N N N N In Ga Ga Ga N N N N In Ga Ga Ga N N N N In Ga Ga Ga N N N N In Ga Ga Ga N N N N In Ga Ga Ga N N N N Si Y Si Si Y Si Si Y Si Si Y Si Si Y Si Si Y Si Si Y Si Si Y Si Si Y Si Si Y Si Si Y Si Si Y Si Si Y Si Si Y Si Si Y Si Si Y Si", "substrate_atoms": 112, "positions_from_the_learned_potential_A": [[2.76, 5.26, 7.19], [1.18, 2.55, 7.5], [2.64, 10.59, 7.47], [1.16, 7.87, 7.55], [2.9, 3.23, 7.25], [0.99, 0.77, 7.04], [2.8, 8.75, 7.38], [0.87, 6.09, 7.2], [5.63, 0.02, 8.72], [3.83, 8.04, 8.85], [5.7, 5.36, 8.78], [3.82, 2.66, 8.83], [5.69, 8.57, 8.91], [3.92, 6.1, 8.74], [0.02, 3.35, 8.84], [3.65, 0.7, 8.86], [2.88, 5.35, 10.44], [0.97, 2.7, 10.51], [2.79, 0.01, 10.5], [0.98, 7.96, 10.52], [2.87, 3.22, 10.49], [1.02, 0.77, 10.43], [2.85, 8.67, 10.51], [0.86, 6.0, 10.47], [0.0, 0.0, 12.1], [3.82, 8.04, 12.1], [5.67, 5.35, 12.1], [3.78, 2.62, 12.1], [0.04, 8.54, 12.1], [3.91, 6.12, 12.1], [5.66, 3.35, 12.1], [3.67, 0.67, 12.1], [2.87, 5.33, 13.74], [0.95, 2.71, 13.74], [2.81, 0.02, 13.74], [0.97, 7.96, 13.74], [2.86, 3.21, 13.74], [1.05, 0.78, 13.74], [2.85, 8.68, 13.74], [0.86, 6.0, 13.74], [0.0, 0.0, 15.37], [3.82, 8.04, 15.37], [5.67, 5.35, 15.37], [3.78, 2.62, 15.37], [0.04, 8.54, 15.37], [3.91, 6.12, 15.37], [5.66, 3.35, 15.37], [3.67, 0.67, 15.37], [2.87, 5.33, 17.0], [0.95, 2.71, 17.0], [2.81, 0.02, 17.0], [0.97, 7.96, 17.0], [2.86, 3.21, 17.0], [1.05, 0.78, 17.0], [2.85, 8.68, 17.0], [0.86, 6.0, 17.0], [0.0, 0.0, 18.63], [3.82, 8.04, 18.63], [5.67, 5.35, 18.63], [3.78, 2.62, 18.63], [0.04, 8.54, 18.63], [3.91, 6.12, 18.63], [5.66, 3.35, 18.63], [3.67, 0.67, 18.63], [2.87, 5.33, 20.26], [0.95, 2.71, 20.26], [2.81, 0.02, 20.26], [0.97, 7.96, 20.26], [2.86, 3.21, 20.26], [1.05, 0.78, 20.26], [2.85, 8.68, 20.26], [0.86, 6.0, 20.26], [0.0, 0.0, 21.9], [3.82, 8.04, 21.9], [5.67, 5.35, 21.9], [3.78, 2.62, 21.9], [0.04, 8.54, 21.9], [3.91, 6.12, 21.9], [5.66, 3.35, 21.9], [3.67, 0.67, 21.9], [2.87, 5.33, 23.53], [0.95, 2.71, 23.53], [2.81, 0.02, 23.53], [0.97, 7.96, 23.53], [2.86, 3.21, 23.53], [1.05, 0.78, 23.53], [2.85, 8.68, 23.53], [0.86, 6.0, 23.53], [0.0, 0.01, 25.17], [3.82, 8.05, 25.12], [5.67, 5.35, 25.15], [3.79, 2.64, 25.13], [5.71, 8.55, 25.14], [3.91, 6.12, 25.2], [5.66, 3.35, 25.13], [3.67, 0.68, 25.16], [2.86, 5.36, 26.83], [0.97, 2.7, 26.71], [2.81, 0.03, 26.75], [0.98, 7.98, 26.73], [2.85, 3.23, 26.75], [1.04, 0.77, 26.83], [2.85, 8.68, 26.76], [0.84, 6.03, 26.79], [0.19, 0.16, 28.67], [3.76, 8.16, 28.42], [0.1, 5.41, 28.48], [3.72, 2.74, 28.41], [0.04, 8.56, 28.35], [3.84, 6.11, 28.63], [5.65, 3.37, 28.25], [3.67, 0.71, 28.4], [1.99, 9.54, 43.36], [1.98, 6.87, 42.23], [2.0, 9.54, 41.06], [3.4, 8.2, 39.77], [0.56, 8.2, 38.57], [3.4, 8.2, 37.44], [1.97, 6.87, 36.14], [1.98, 9.53, 34.95], [1.93, 6.88, 33.73], [0.49, 8.22, 32.34], [3.32, 8.19, 31.44], [0.71, 7.91, 29.86], [1.96, 4.21, 43.36], [1.95, 1.54, 42.23], [1.97, 4.21, 41.06], [3.38, 2.87, 39.77], [0.54, 2.87, 38.57], [3.38, 2.87, 37.44], [1.95, 1.54, 36.14], [1.95, 4.22, 34.95], [2.01, 1.53, 33.8], [0.53, 2.88, 32.57], [3.32, 2.86, 31.46], [0.4, 2.89, 29.95], [4.79, 1.54, 43.36], [4.83, 9.54, 42.23], [4.8, 1.54, 41.06], [0.52, 0.2, 39.77], [3.36, 0.2, 38.57], [0.52, 0.2, 37.44], [4.82, 9.54, 36.14], [4.8, 1.54, 34.99], [4.8, 9.53, 33.76], [3.39, 0.2, 32.32], [0.56, 0.26, 31.62], [3.05, 10.52, 29.79], [4.81, 6.87, 43.36], [4.8, 4.21, 42.23], [4.82, 6.88, 41.06], [0.55, 5.53, 39.77], [3.39, 5.54, 38.57], [0.55, 5.54, 37.44], [4.8, 4.2, 36.14], [4.8, 6.87, 34.96], [4.74, 4.22, 33.79], [3.35, 5.53, 32.35], [0.52, 5.51, 31.5], [2.98, 5.19, 29.85]], "relaxed_positions_A": [[2.76, 5.26, 7.19], [1.18, 2.55, 7.5], [2.64, 10.59, 7.47], [1.16, 7.87, 7.55], [2.9, 3.23, 7.25], [0.99, 0.77, 7.04], [2.8, 8.75, 7.38], [0.87, 6.09, 7.2], [5.63, 0.02, 8.72], [3.83, 8.04, 8.85], [5.7, 5.36, 8.78], [3.82, 2.66, 8.83], [5.69, 8.57, 8.91], [3.92, 6.1, 8.74], [0.02, 3.35, 8.84], [3.65, 0.7, 8.86], [2.88, 5.35, 10.44], [0.97, 2.7, 10.51], [2.79, 0.01, 10.5], [0.98, 7.96, 10.52], [2.87, 3.22, 10.49], [1.02, 0.77, 10.43], [2.85, 8.67, 10.51], [0.86, 6.0, 10.47], [0.0, 0.0, 12.1], [3.82, 8.04, 12.1], [5.67, 5.35, 12.1], [3.78, 2.62, 12.1], [0.04, 8.54, 12.1], [3.91, 6.12, 12.1], [5.66, 3.35, 12.1], [3.67, 0.67, 12.1], [2.87, 5.33, 13.74], [0.95, 2.71, 13.74], [2.81, 0.02, 13.74], [0.97, 7.96, 13.74], [2.86, 3.21, 13.74], [1.05, 0.78, 13.74], [2.85, 8.68, 13.74], [0.86, 6.0, 13.74], [0.0, 0.0, 15.37], [3.82, 8.04, 15.37], [5.67, 5.35, 15.37], [3.78, 2.62, 15.37], [0.04, 8.54, 15.37], [3.91, 6.12, 15.37], [5.66, 3.35, 15.37], [3.67, 0.67, 15.37], [2.87, 5.33, 17.0], [0.95, 2.71, 17.0], [2.81, 0.02, 17.0], [0.97, 7.96, 17.0], [2.86, 3.21, 17.0], [1.05, 0.78, 17.0], [2.85, 8.68, 17.0], [0.86, 6.0, 17.0], [0.0, 0.0, 18.63], [3.82, 8.04, 18.63], [5.67, 5.35, 18.63], [3.78, 2.62, 18.63], [0.04, 8.54, 18.63], [3.91, 6.12, 18.63], [5.66, 3.35, 18.63], [3.67, 0.67, 18.63], [2.87, 5.33, 20.26], [0.95, 2.71, 20.26], [2.81, 0.02, 20.26], [0.97, 7.96, 20.26], [2.86, 3.21, 20.26], [1.05, 0.78, 20.26], [2.85, 8.68, 20.26], [0.86, 6.0, 20.26], [0.0, 0.0, 21.9], [3.82, 8.04, 21.9], [5.67, 5.35, 21.9], [3.78, 2.62, 21.9], [0.04, 8.54, 21.9], [3.91, 6.12, 21.9], [5.66, 3.35, 21.9], [3.67, 0.67, 21.9], [2.87, 5.33, 23.53], [0.95, 2.71, 23.53], [2.81, 0.02, 23.53], [0.97, 7.96, 23.53], [2.86, 3.21, 23.53], [1.05, 0.78, 23.53], [2.85, 8.68, 23.53], [0.86, 6.0, 23.53], [0.0, 0.01, 25.19], [3.82, 8.03, 25.14], [5.67, 5.34, 25.16], [3.79, 2.63, 25.15], [5.71, 8.55, 25.13], [3.9, 6.1, 25.2], [5.66, 3.34, 25.13], [3.67, 0.68, 25.14], [2.84, 5.34, 26.83], [0.96, 2.69, 26.74], [2.81, 0.02, 26.74], [0.98, 7.96, 26.72], [2.84, 3.22, 26.75], [1.04, 0.76, 26.85], [2.85, 8.68, 26.73], [0.84, 6.02, 26.77], [0.2, 0.11, 28.69], [3.73, 8.15, 28.44], [0.06, 5.42, 28.49], [3.69, 2.71, 28.47], [0.05, 8.53, 28.35], [3.82, 6.11, 28.59], [5.64, 3.39, 28.25], [3.7, 0.67, 28.37], [2.1, 9.67, 43.45], [2.1, 7.0, 42.32], [2.11, 9.67, 41.15], [3.52, 8.33, 39.86], [0.68, 8.33, 38.66], [3.52, 8.33, 37.53], [2.09, 7.0, 36.23], [2.08, 9.64, 35.01], [1.96, 7.02, 33.76], [0.53, 8.3, 32.27], [3.35, 8.28, 31.47], [0.78, 7.75, 29.77], [2.08, 4.33, 43.45], [2.07, 1.67, 42.32], [2.09, 4.33, 41.15], [3.49, 2.99, 39.86], [0.65, 2.99, 38.66], [3.49, 3.0, 37.53], [2.07, 1.66, 36.23], [2.06, 4.33, 35.04], [2.08, 1.63, 33.85], [0.58, 2.97, 32.59], [3.37, 2.99, 31.52], [0.41, 2.93, 29.96], [4.9, 1.67, 43.45], [4.95, 9.67, 42.32], [4.91, 1.67, 41.15], [0.64, 0.33, 39.86], [3.48, 0.33, 38.66], [0.64, 0.33, 37.53], [4.94, 9.66, 36.23], [4.89, 1.64, 35.07], [4.86, 9.64, 33.78], [3.44, 0.3, 32.28], [0.62, 0.37, 31.63], [3.02, 10.53, 29.76], [4.93, 7.0, 43.45], [4.92, 4.33, 42.32], [4.94, 7.0, 41.15], [0.67, 5.66, 39.86], [3.51, 5.66, 38.66], [0.67, 5.66, 37.53], [4.92, 4.33, 36.23], [4.89, 6.99, 35.04], [4.84, 4.33, 33.86], [3.44, 5.65, 32.45], [0.62, 5.56, 31.53], [3.07, 5.24, 29.91]], "largest_force_eV_per_A": 0.033}, "notes_on_the_results": {"warnings": ["The Fermi level has reached r²SCAN's own conduction band, whose carriers hold it back, so the barriers are less sure. The edges are read just behind the relaxed atoms."]}, "run_times": ["structure search with the learned potential PET-MAD and D3 (160 atoms): 241 s on 16 vCPUs (Intel Xeon).", "r²SCAN+rVV10 potentials and edges of a bulk crystal in our DFT code (8 atoms): 13 s on 16 vCPUs (AMD EPYC).", "HSE06 band edges of a bulk crystal in our DFT code (8 atoms): 9 s on 16 vCPUs (Intel Xeon).", "r²SCAN+rVV10 relaxation of a slab in our DFT code, 3 runs (48 to 160 atoms): 64 to 941 s each on 16 vCPUs (Intel Xeon).", "r²SCAN+rVV10 single point of a slab in our DFT code (160 atoms): 230 s on 60 vCPUs (Intel Xeon).", "r²SCAN+rVV10 single point of a slab in our DFT code, 2 runs (48 to 112 atoms): 44 to 178 s each on 16 vCPUs (Intel Xeon)."]}